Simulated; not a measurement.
{"formula": "Y3Pt2Si4", "space_group": "C2/m", "property": "plasma frequency and Fermi velocity", "method": {"name": "r²SCAN", "program": "The DFT code and BoltzTraP2 26.3.1", "known_error": "In our tests on 28 metals, its plasma frequencies missed the measured ones by 13% in the median and were mostly too high, most of all in the magnets Fe and FeSn, at 1.7 and 2.6 times the measured."}, "notes": ["BoltzTraP2 interpolated the bands from 2684 irreducible k-points. The sums over the Fermi surface are at 300 K, without spin–orbit coupling. The plasma frequency is Drude's, unscreened. All electrons are taken to have one mean free path λ, which isn't calculated. Correlations that make electrons heavier are left out."], "structure": {"cell": {"a": 10.804, "b": 4.108, "c": 8.152, "beta": 101.25}, "sites": [["Y", "2a", 0, 0, 0], ["Y", "4i", 0.3344, 0, 0.3344], ["Pt", "4i", 0.3912, 0, 0.7219], ["Si", "4i", 0.0534, 0, 0.3873], ["Si", "4i", 0.2759, 0, 0.9379]], "relaxed_in": "r²SCAN", "starting_structure": "a guess, made by putting other elements into a known structure and scaling its cell"}, "values": {"plasma_frequency_eV": 3.19, "rms_fermi_velocity_1e5_m_per_s": 4.45, "resistivity_times_mean_free_path_1e-16_ohm_m2": 23.4, "lowest_plasma_frequency_eV": 2.49, "highest_plasma_frequency_eV": 3.53, "resistivity_times_mean_free_path_along_best_axis_1e-16_ohm_m2": 19.9, "resistivity_times_mean_free_path_along_worst_axis_1e-16_ohm_m2": 35.8}, "ground_state": {"method": "r²SCAN", "program": "dft", "energy_above_hull_meV_per_atom": 9, "magnetic_order": "none"}, "notes_on_the_results": {"notes": ["The plasma frequency is 3.53 eV at 4° from [10−1], 3.44 along b and 2.49 at 20° from [101], with a root mean square of 3.19. On their own k-mesh, these sums have 0.39 states per eV and atom at the Fermi level.", "The resistivity times λ is 19.9 × 10⁻¹⁶ Ω m² at 7° from [10−1], 20.0 along b and 35.8 at 23° from [101], with a harmonic mean of 23.4."]}, "run_times": {"this_property": ["r²SCAN single point with band energies, 8 runs (9 atoms, 240 k-points): from 11 s (bands at 132 k-points) to 24 s (bands at 1,342 k-points) on 16 vCPUs (AMD EPYC), summing to 2.2 min.", "BoltzTraP2, band interpolation and Boltzmann transport, 4 runs (9 atoms): from 3 s (5 bands, 132 irreducible k-points) to 47 s (6 bands, 2,684 irreducible k-points) on 4 vCPUs (AMD EPYC), summing to 64 s.", "Together these used 40 vCPU-minutes."]}}